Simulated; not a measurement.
{"reaction": "SiCl(CH3)3 + Si2H6 → CH3SiCl(CH3)SiH3 + SiH3CH3", "what": "Silylation in the gas: CH3 on Si changes places with SiH3 on the Si of Si2H6.", "about": "One reaction of two uncharged molecules in the gas. The first is a precursor for atomic layer or chemical vapour deposition, a fragment of one or the product of its earlier exchanges, and the other a co-reactant, etchant, by-product or radical that it may meet. Such reactions run where doses overlap, and are only analogues of those on a surface. The reaction was listed by rule, so the same pair may react faster in another way, and its molecules may never have been made. Each is taken as a monomer, though some, such as BH3 and many of Al's, dimerise. Formulas show which atoms are joined, and no multiple bonds.", "method": {"program": "PySCF 2.15.1, in Gaussian basis sets with density fitting. Elements beyond Kr have scalar-relativistic core potentials, and lighter ones no relativity.", "search": "The learned potential OrbMol-v2 searched each molecule's shapes, conformers and spins. It sought the path from random guesses with the bonds half made, and by drawing the free molecules together, and followed each saddle down on both sides. Isomers of one complex are taken to interconvert freely.", "structures": "The lowest few forms of each molecule and the lowest path's saddles were relaxed in ωB97X-D3(BJ), in def2-TZVP with def2-SVP on C and H. So were that path's intermediates, and the reactants' complex and the deepest one where the potential binds them by over 34 kJ/mol, in one whole spin. That functional also gave the harmonic vibrations (by finite differences), the dipoles, the Mayer bond orders and the Hirshfeld charges, whose free atoms are spherical, spin-restricted Hartree–Fock ones.", "energies": "Single points on those structures in def2-TZVPD, with no counterpoise correction. ωB97M-V is the main method, and each molecule has the spin that is lowest in it. Open shells are unrestricted, and so is a singlet saddle, pair's complex or molecule with a partly filled d shell, where ωB97X-D3(BJ) finds that lower. Those states were tested for stability only in that functional, from which the others start. The d⁰ molecules of Cr, Ru and Os were tested too, unless a doubt says otherwise, but are taken as open shells only where all four functionals prefer that by 8 kJ/mol or more, since exact exchange favours it. Other singlet molecules are restricted and untested. r²SCAN has no exact exchange, and usually puts barriers too low. Spin–orbit coupling is left out, but for the levels of free O, OH and halogen atoms, which are from separate first-order PBE0 runs in our DFT code.", "CCSD(T)": "On restricted Hartree–Fock orbitals with a frozen core, in def2-TZVPP, plus MP2's change on going to def2-QZVPP. It isn't extrapolated to a complete basis. Transition metals' outer s and p shells, and the d shells of Ga to Br and In to I, are correlated in these valence bases with no counterpoise correction, which overbinds their saddles and complexes (by up to 26 kJ/mol, or 39%, in a few tests in MP2).", "thermal_terms": "Ideal gases at 1 bar, of rigid rotors with unscaled harmonic vibrations, each in one conformer. The entropy of modes under about 100 cm⁻¹ is damped by Grimme's formula. All the methods share these terms.", "rates": "Transition-state theory from the free reactants over each saddle, with Eckart's tunnelling. That is in series with their meeting, as hard spheres 5 Å across, and with the products' parting, by detailed balance with such a meeting (or for a single product, with its falling apart at kT/h). They're forward rates, in the limit of high pressure, with any complex in a steady state. An error of 10 kJ/mol changes one eightfold at 300 °C. The shared entropies' error can be tenfold too, and isn't in the spread."}, "known_errors": ["Against measurements on small molecules, ωB97M-V missed three of our five marks. Its reaction enthalpies are off by 7 kJ/mol on average (8%) in 27 cases with no transition metal, which passed, and by 20 (24%) in 14 with one, which missed. Its 16 rates of abstraction are off threefold on average, which passed. Its 12 other rates are off twentyfold, and their changes between like cases by 106%, which missed. The worst are its only two of transition metals: Ti(NMe2)4 with NH3 is ten million times too slow, for no known reason, and Fe(CO)4 with H2, which changes spin, 20,000 times too fast. Its 20 activation energies are off by 7 kJ/mol (42%), which missed. In that order CCSD(T), which lacks that Ti case, is off by 6%, 16%, elevenfold, eightfold and 21%. Four more cases have no calculated rate. Nearly all the rates are of silanes and germanes, and none is of Mo, W, Ru, Rh or Ir, nor of an exchange between centres, a silylation, an addition to an oxo or a transfer of O.", "In 47 random cases with a rate, most of them small, a separate search from other random starts gave one over ten times higher in 1 (2%), by 300,000 times, and over ten times lower in 2.", "DFT refines only the potential's lowest saddle for a stage, unless that fails. "], "molecules": {"SiCl(CH3)3": {"spin": "singlet", "reacting_bonds": ["Si–C 1.86 Å, order 1.15"], "charges_e": ["Si +0.39"], "dipole_D": 2.32, "symmetry_number": 3}, "Si2H6": {"spin": "singlet", "reacting_bonds": ["Si–Si 2.33 Å, order 0.95"], "charges_e": ["Si +0.20"], "dipole_D": 0.0, "symmetry_number": 6}, "CH3SiCl(CH3)SiH3": {"spin": "singlet", "reacting_bonds": ["Si–Si 2.33 Å, order 0.93"], "charges_e": ["Si +0.29"], "dipole_D": 2.16, "symmetry_number": 1}, "SiH3CH3": {"spin": "singlet", "reacting_bonds": ["Si–C 1.87 Å, order 1.10"], "charges_e": ["Si +0.31"], "dipole_D": 0.83, "symmetry_number": 3}}, "reaction_enthalpy_at_298_K_kJ_mol": {"ωB97M-V": 15.8, "PW6B95-D3(BJ)": 13.8, "PBE0-D3(BJ)": 14.4, "r²SCAN-D4": 15.9, "CCSD(T)": 15.4, "range": "2.1 kJ/mol, 14% of their mean size", "signs": "agree"}, "of_which_zero_point_kJ_mol": 0.9, "reaction_entropy_at_298_K_J_mol_K": 14.2, "ωB97M-V_reaction_free_energy_at_1_bar_kJ_mol": {"100 °C": 10.8, "200 °C": 9.8, "300 °C": 9.0, "400 °C": 8.2}, "paths": [{"whole_spin": "singlet", "tries": 128, "path": "The lowest found. A lower one may exist.", "stages": [{"saddle_between": "the reactants' complex and the products' complex, by descents on the potential, whose saddle is like this one", "imaginary_mode_cm-1": "310i", "enthalpy_over_the_free_reactants_at_298_K_kJ_mol": {"ωB97M-V": 333.1, "PW6B95-D3(BJ)": 310.4, "PBE0-D3(BJ)": 311.4, "r²SCAN-D4": 320.0, "CCSD(T)": 346.1, "range": "35.7 kJ/mol, 11% of their mean size", "signs": "agree"}, "of_which_zero_point_kJ_mol": 14.2, "entropy_at_298_K_J_mol_K": -187.7, "parting": ["Si–C 2.18 Å, order 0.59", "Si–Si 2.57 Å, order 0.46"], "forming": ["Si–Si 2.51 Å, order 0.52", "Si–C 2.26 Å, order 0.45"], "other_bonds_between_the_two": ["Si–Si 2.48 Å, order 0.48", "Cl–Si 2.85 Å, order 0.15"], "charge_on_the_first_reactants_atoms_e": -0.09, "structure_Å": "C 0.00 0.00 0.00; H 0.14 1.00 -0.45; H 0.37 -0.73 -0.73; H -1.07 -0.18 0.18; Si 1.05 -0.04 1.56; C -0.68 -0.50 2.81; H -0.47 -0.46 3.88; H -1.06 0.49 2.50; H -1.52 -1.18 2.63; C 1.31 1.48 2.63; H 0.53 2.21 2.37; H 2.29 1.92 2.43; H 1.22 1.25 3.70; Cl 2.92 0.20 0.31; Si 2.84 -1.42 2.65; H 3.68 -2.25 1.78; H 2.45 -2.19 3.87; H 3.50 -0.20 3.15; Si 0.48 -2.35 2.23; H -0.05 -2.82 3.52; H 1.56 -3.36 1.93; H -0.40 -2.53 1.04"}]}], "rates": {"°C": [100, 200, 300, 400], "log10_rate_constant_cm3_per_molecule_and_s": {"ωB97M-V": [-62.8, -52.8, -46.3, -41.6], "PW6B95-D3(BJ)": [-59.6, -50.3, -44.2, -39.9], "PBE0-D3(BJ)": [-59.8, -50.4, -44.3, -39.9], "r²SCAN-D4": [-61.0, -51.4, -45.1, -40.6], "CCSD(T)": [-64.6, -54.2, -47.4, -42.6], "range": [5.0, 3.9, 3.2, 2.7]}, "ωB97M-V_log10_chance_per_collision": [-53.4, -43.4, -36.9, -32.3], "ωB97M-V_limited_at_300_°C_by": "a saddle", "ωB97M-V_tunnelling_factor_at_the_highest_saddle": [1.1, 1.0, 1.0, 1.0]}, "run_times": ["search over shapes, conformers and spins, with the learned potential OrbMol-v2, 4 runs (8 to 14 atoms): 14 to 29 s each on 4 vCPUs (AMD EPYC, Intel Xeon).", "ωB97X-D3(BJ) relaxations and vibrations, and single points in four functionals, in PySCF, 2 runs (14 atoms): 279 to 282 s each on 8 vCPUs (AMD EPYC, Intel Xeon).", "ωB97X-D3(BJ) relaxations and vibrations, and single points in four functionals, in PySCF, 2 runs (8 atoms): 60 to 72 s each on 4 vCPUs (AMD EPYC).", "search for a reaction's path, with the learned potential OrbMol-v2, 2 runs (22 atoms): 529 to 694 s each on 16 vCPUs (AMD EPYC).", "ωB97X-D3(BJ) saddle search and vibrations, and single points in four functionals, in PySCF (22 atoms): 1,583 s on 8 vCPUs (AMD EPYC).", "CCSD(T) in a triple-zeta basis, and MP2 in that and a quadruple-zeta one, in PySCF (22 atoms): 3,073 s on 32 vCPUs (AMD EPYC).", "CCSD(T) in a triple-zeta basis, and MP2 in that and a quadruple-zeta one, in PySCF, 2 runs (14 atoms): 504 to 638 s each on 16 vCPUs (AMD EPYC).", "CCSD(T) in a triple-zeta basis, and MP2 in that and a quadruple-zeta one, in PySCF, 2 runs (8 atoms): 39 to 59 s each on 4 vCPUs (AMD EPYC)."]}